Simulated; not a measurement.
{"material": "Fm-3m Na₂O(110) on F-43m AlSb(110)", "family": "junctions of semiconductors and insulators", "design": {"substrate": "AlSb", "film": "Na2O", "fit": 1}, "method": "One abrupt interface between two stoichiometric slabs in vacuum, at 0 K, with the film strained to the substrate. Indices are on the axes of each space group's standard setting. Each crystal was relaxed beforehand in r²SCAN+rVV10 in VASP. The learned potential PET-MAD ranked its faces and endings, and with D3 chose the arrangement, and but for magnetic metals and some other magnets set the film's thinning and inner displacements and each slab's far face, which DFT holds as they are. r²SCAN+rVV10 in our DFT code (PAW, 480 eV, dipole correction) relaxed up to 6 Å on each side of the interface, and the same atoms of each slab alone, for up to three pairs of endings. The values are those of the pair with the highest work of separation less the cost of its two cuts, which is the potential's less what the bare slabs gain in DFT. Band edges are those of the unstrained bulk crystals in HSE06, plus any spin–orbit shift from r²SCAN in VASP, lined up by the atoms' potentials in each slab's middle, and followed to the interface along any field there.", "check_against_measurements": {"summary": "The valence offsets were compared with published measurements on 103 pairs, whatever face was measured, and the conduction offsets on 40, many of them derived from measured gaps. They were 0.91 and 0.93 eV off (root mean square). Half of the valence offsets were within 0.38 eV, but 19 missed by over 1 eV, and the worst by 3.9 eV. Sorted afterwards, those with a face that is said to be made neutral by a partly filled plane, or with a warning of a field, did no better than predicting no change, and those with a gap of over 6 eV were about 1.2 eV off. The work and the dipole are unchecked. About a fifth of the library was added after this comparison: most of its magnets, ordered alloys and semimetals, every crystal of over 24 atoms, and those with Pr, Nd or a noble gas.", "properties": {"valence offset": {"bar": "missed, with a mean error in a change of 0.92 eV, against a bar of 0.35 and 1.76 for predicting no change", "least_change_taken_as_resolved": "0.95 eV"}, "conduction offset": {"bar": "missed, with a mean error in a change of 0.70 eV, against a bar of 0.35 and 1.42 for predicting no change", "least_change_taken_as_resolved": "0.95 eV"}}}, "known_limit": "Our DFT code often warns that a k-mesh, which is shifted off Γ, lacks the crystal's symmetry. For 107 bulk crystals with that warning, the HSE06 gaps were within 0.1 eV of VASP's. Its effect on the slabs is untested.", "warnings": ["Nothing tests how far the two crystals would react in time, or whether this interface could be grown. Other faces, endings or oxygen contents can give very different values."], "caution": "Some of these results are doubtful; see the notes after them.", "substrate": {"formula": "AlSb", "space_group": "F-43m", "lattice_lengths_A": [6.165, 6.165, 6.165], "face": "(110)", "cells_in_the_ending": 1, "outer_planes_before_relaxing": "AlSb, AlSb at 2.2 Å", "on_the_relaxed_bare_face": "each element's outermost atom lies at a depth of 0.0 Å for Sb and 0.8 Å for Al", "hse06_gap_eV": 1.55, "r2scan_rvv10_gap_without_spin_orbit_coupling_eV": 1.45, "spin_orbit_coupling_included": true, "bare_ionisation_energy_eV": 5.07, "bare_electron_affinity_eV": 3.51}, "film": {"formula": "Na2O", "space_group": "Fm-3m", "lattice_lengths_A": [5.461, 5.461, 5.461], "face": "(110)", "cells_in_the_ending": 1, "outer_planes_before_relaxing": "Na₂O, Na₂O at 1.9 Å", "on_the_relaxed_bare_face": "each element's outermost atom lies at a depth of 0.0 Å for Na and 0.2 Å for O", "note": "The lattice lengths are the unstrained crystal's, and the bare levels the strained film's.", "hse06_gap_eV": 3.59, "r2scan_rvv10_gap_without_spin_orbit_coupling_eV": 2.64, "spin_orbit_coupling_included": false, "bare_ionisation_energy_eV": 4.75, "bare_electron_affinity_eV": 1.16}, "fit": "4 cells of Na₂O(110) on 3 of AlSb(110), with [1-10] along [1-1-2], in 80.6 Å² and 186 atoms; the film is strained by −2.2% and −2.2% in the plane and +1.5% along its normal", "values": {"valence_offset_eV": -1.38, "conduction_offset_eV": 0.66, "work_of_separation_J_per_m2": 1.31, "shortest_distance_across_A": 1.72, "interface_dipole_eV": -1.69, "alignment": "straddling (type I), with the lower conduction edge in AlSb and the higher valence edge in AlSb"}, "standard_errors": {}, "definitions": {"valence_offset_eV": "The film's valence edge less the substrate's.", "conduction_offset_eV": "The film's conduction edge less the substrate's.", "work_of_separation_J_per_m2": "The energy to part the interface into two relaxed slabs, with the film still strained.", "shortest_distance_across_A": "The shortest distance between an atom of the substrate and one of the film.", "interface_dipole_eV": "How far joining raises the film's levels against the substrate's, from where a common vacuum level puts them."}, "search": ["the learned potential PET-MAD, with D3's dispersion, relaxed 32 placings, and has a work of separation of 1.41 J/m² for this one", "AlSb ends, before relaxing and in one cell of its face, in AlSb, AlSb at 2.2 Å", "Na₂O ends, before relaxing and in one cell of its face, in Na₂O, Na₂O at 1.9 Å"], "other_endings": [], "bonding": "shortest distance across 1.72 Å (O–Al, the film's atom first); contacts within 1.17 times their covalent radii and 0.7 Å of both atoms' shortest: O–Al 2.5 per nm² at 1.72–1.74 Å, Na–Sb 11.2 per nm² at 3.00–3.56 Å, Na–Al 1.2 per nm² at 3.28 Å", "structure": {"cell_A": [[4.359, 6.165, 0.0], [-8.719, 6.165, 0.0], [0.0, 0.0, 56.0]], "symbols": "Al Sb Al Sb Al Sb Al Sb Al Sb Al Sb Al Sb Al Sb Al Sb Al Sb Al Sb Al Sb Al Sb Al Sb Al Sb Al Sb Al Sb Al Sb Al Sb Al Sb Al Sb Al Sb Al Sb Al Sb Al Sb Al Sb Al Sb Al Sb Al Sb Al Sb Al Sb Al Sb Al Sb Na Na O Na Na O Na Na O Na Na O Na Na O Na Na O Na Na O Na Na O Na Na O Na Na O Na Na O Na Na O Na Na O Na Na O Na Na O Na Na O Na Na O Na Na O Na Na O Na Na O Na Na O Na Na O Na Na O Na Na O Na Na O Na Na O Na Na O Na Na O Na Na O Na Na O Na Na O Na Na O Na Na O Na Na O Na Na O Na Na O Na Na O Na Na O Na Na O Na Na O", "substrate_atoms": 66, "positions_from_the_learned_potential_A": [[-4.37, 6.65, 7.75], [-2.18, 7.9, 6.94], [-2.18, 9.22, 9.27], [-4.36, 10.77, 9.41], [-4.36, 6.19, 11.57], [-2.18, 7.74, 11.52], [-2.18, 9.25, 13.72], [-4.36, 10.79, 13.72], [-4.36, 6.17, 15.9], [-2.18, 7.71, 15.9], [-2.18, 9.25, 18.08], [-4.36, 10.79, 18.08], [-4.36, 6.17, 20.26], [-2.18, 7.71, 20.26], [-2.18, 9.25, 22.44], [-4.36, 10.79, 22.44], [-4.36, 6.15, 24.6], [-2.21, 7.71, 24.63], [-2.31, 9.27, 26.8], [-4.36, 10.93, 26.94], [-4.34, 6.57, 28.01], [-2.31, 7.83, 29.04], [-0.01, 0.49, 7.75], [-6.54, 7.9, 6.94], [-6.54, 9.22, 9.27], [0.0, 4.61, 9.41], [-0.0, 0.02, 11.57], [-6.54, 7.74, 11.52], [-6.54, 9.25, 13.72], [0.0, 4.62, 13.72], [0.0, 0.0, 15.9], [-6.54, 7.71, 15.9], [-6.54, 9.25, 18.08], [0.0, 4.62, 18.08], [-8.72, 6.17, 20.26], [-6.54, 7.71, 20.26], [2.18, 3.08, 22.44], [0.0, 4.62, 22.44], [-8.69, 6.16, 24.65], [-6.52, 7.73, 24.61], [2.21, 3.21, 26.71], [-0.04, 4.65, 26.84], [0.13, 0.19, 29.24], [-6.44, 7.78, 28.77], [-0.01, 6.65, 7.75], [-2.18, 1.73, 6.94], [-2.18, 3.06, 9.27], [-4.36, 4.61, 9.41], [-0.0, 6.19, 11.57], [-2.18, 1.57, 11.52], [-2.18, 3.08, 13.72], [-4.36, 4.62, 13.72], [0.0, 6.17, 15.9], [-2.18, 1.54, 15.9], [-2.18, 3.08, 18.08], [-4.36, 4.62, 18.08], [0.0, 6.17, 20.26], [-2.18, 1.54, 20.26], [-2.18, 3.08, 22.44], [-4.36, 4.62, 22.44], [-0.03, 6.16, 24.64], [2.2, 7.66, 24.57], [-2.07, 2.92, 26.8], [-4.31, 4.38, 26.65], [-0.12, 6.24, 29.01], [-2.15, 1.6, 29.07], [-3.24, 7.53, 49.06], [-5.29, 8.97, 49.06], [-3.18, 9.8, 48.9], [-4.26, 10.56, 47.05], [-2.09, 9.03, 47.05], [2.27, 3.63, 47.13], [-3.17, 7.48, 45.12], [-5.36, 9.02, 45.12], [-3.18, 9.79, 45.1], [-4.26, 10.56, 43.17], [-2.09, 9.03, 43.17], [2.27, 3.63, 43.17], [-3.17, 7.48, 41.21], [-5.36, 9.03, 41.21], [-3.18, 9.79, 41.2], [-4.26, 10.56, 39.25], [-2.09, 9.03, 39.25], [2.27, 3.63, 39.24], [-3.17, 7.48, 37.29], [-5.36, 9.03, 37.29], [-3.18, 9.79, 37.28], [-4.25, 10.53, 35.39], [-2.05, 9.02, 35.37], [2.29, 3.63, 35.4], [-3.26, 7.53, 33.48], [-5.32, 9.14, 33.38], [-3.1, 9.71, 33.44], [-5.01, 9.85, 30.41], [-2.28, 10.12, 31.23], [2.05, 3.6, 31.77], [1.12, 4.45, 49.06], [-0.93, 5.89, 49.06], [1.18, 6.71, 48.9], [0.1, 7.48, 47.05], [2.26, 5.95, 47.05], [-2.09, 6.71, 47.13], [1.19, 4.39, 45.12], [-1.0, 5.94, 45.12], [1.18, 6.71, 45.1], [0.1, 7.48, 43.17], [2.27, 5.94, 43.17], [-2.09, 6.71, 43.17], [1.19, 4.39, 41.21], [-1.0, 5.94, 41.21], [1.18, 6.71, 41.2], [0.1, 7.48, 39.25], [2.27, 5.94, 39.25], [-2.09, 6.71, 39.24], [1.19, 4.39, 37.29], [-1.0, 5.94, 37.29], [1.18, 6.71, 37.28], [0.07, 7.5, 35.21], [2.24, 5.96, 35.36], [-2.11, 6.71, 35.27], [1.15, 4.4, 33.58], [-0.93, 5.78, 32.98], [1.12, 6.82, 33.3], [0.05, 7.98, 31.38], [1.91, 5.75, 31.39], [-0.43, 5.62, 30.58], [-5.42, 4.45, 49.06], [-7.47, 5.89, 49.06], [-5.36, 6.71, 48.9], [-6.44, 7.48, 47.05], [-4.27, 5.95, 47.05], [0.09, 0.55, 47.13], [-5.35, 4.39, 45.12], [-7.54, 5.94, 45.12], [-5.36, 6.71, 45.1], [-6.44, 7.48, 43.17], [-4.27, 5.94, 43.17], [0.09, 0.54, 43.17], [-5.35, 4.39, 41.21], [-7.54, 5.94, 41.21], [-5.36, 6.71, 41.2], [-6.44, 7.48, 39.25], [-4.27, 5.94, 39.25], [0.09, 0.54, 39.24], [-5.35, 4.39, 37.29], [-7.54, 5.94, 37.29], [-5.36, 6.71, 37.28], [-6.49, 7.46, 35.26], [-4.28, 5.96, 35.38], [0.05, 0.51, 35.25], [-5.36, 4.47, 33.5], [-7.8, 5.69, 33.24], [-5.48, 6.78, 33.31], [-6.96, 7.63, 31.74], [-4.67, 6.22, 31.27], [-3.97, 11.9, 30.84], [-1.06, 1.37, 49.06], [-3.11, 2.81, 49.06], [-1.0, 3.63, 48.9], [-2.08, 4.39, 47.05], [0.08, 2.86, 47.05], [-4.27, 3.63, 47.13], [-0.99, 1.31, 45.12], [-3.18, 2.86, 45.12], [-1.0, 3.63, 45.1], [-2.08, 4.39, 43.17], [0.09, 2.86, 43.17], [-4.27, 3.63, 43.17], [-0.99, 1.31, 41.21], [-3.18, 2.86, 41.21], [-1.0, 3.63, 41.2], [-2.08, 4.39, 39.25], [0.09, 2.86, 39.25], [-4.27, 3.63, 39.24], [-0.99, 1.31, 37.29], [-3.18, 2.86, 37.29], [-1.0, 3.63, 37.28], [-2.03, 4.43, 35.33], [0.1, 2.84, 35.38], [-4.25, 3.67, 35.35], [-1.15, 1.42, 33.48], [-3.12, 3.17, 33.26], [-0.94, 3.6, 33.46], [-2.64, 4.48, 30.15], [-0.09, 3.52, 31.21], [-4.35, 4.07, 31.52]], "relaxed_positions_A": [[-4.37, 6.65, 7.75], [-2.18, 7.9, 6.94], [-2.18, 9.22, 9.27], [-4.36, 10.77, 9.41], [-4.36, 6.19, 11.57], [-2.18, 7.74, 11.52], [-2.18, 9.25, 13.72], [-4.36, 10.79, 13.72], [-4.36, 6.17, 15.9], [-2.18, 7.71, 15.9], [-2.18, 9.25, 18.08], [-4.36, 10.79, 18.08], [-4.36, 6.17, 20.26], [-2.18, 7.71, 20.26], [-2.18, 9.25, 22.44], [-4.36, 10.79, 22.44], [-4.37, 6.15, 24.59], [-2.2, 7.71, 24.62], [-2.31, 9.27, 26.78], [-4.36, 10.93, 26.92], [-4.33, 6.56, 28.05], [-2.29, 7.83, 29.04], [-0.01, 0.49, 7.75], [-6.54, 7.9, 6.94], [-6.54, 9.22, 9.27], [0.0, 4.61, 9.41], [-0.0, 0.02, 11.57], [-6.54, 7.74, 11.52], [-6.54, 9.25, 13.72], [0.0, 4.62, 13.72], [0.0, 0.0, 15.9], [-6.54, 7.71, 15.9], [-6.54, 9.25, 18.08], [0.0, 4.62, 18.08], [-8.72, 6.17, 20.26], [-6.54, 7.71, 20.26], [2.18, 3.08, 22.44], [0.0, 4.62, 22.44], [-8.7, 6.16, 24.64], [-6.53, 7.73, 24.6], [2.22, 3.21, 26.69], [-0.03, 4.65, 26.84], [0.13, 0.17, 29.22], [-6.46, 7.78, 28.77], [-0.01, 6.65, 7.75], [-2.18, 1.73, 6.94], [-2.18, 3.06, 9.27], [-4.36, 4.61, 9.41], [-0.0, 6.19, 11.57], [-2.18, 1.57, 11.52], [-2.18, 3.08, 13.72], [-4.36, 4.62, 13.72], [0.0, 6.17, 15.9], [-2.18, 1.54, 15.9], [-2.18, 3.08, 18.08], [-4.36, 4.62, 18.08], [0.0, 6.17, 20.26], [-2.18, 1.54, 20.26], [-2.18, 3.08, 22.44], [-4.36, 4.62, 22.44], [-0.02, 6.15, 24.64], [2.19, 7.66, 24.58], [-2.07, 2.93, 26.79], [-4.32, 4.39, 26.66], [-0.11, 6.23, 29.02], [-2.15, 1.58, 29.06], [-3.24, 7.54, 49.12], [-5.29, 8.98, 49.12], [-3.18, 9.8, 48.96], [-4.26, 10.57, 47.11], [-2.1, 9.04, 47.11], [2.27, 3.64, 47.19], [-3.17, 7.48, 45.18], [-5.36, 9.03, 45.17], [-3.18, 9.8, 45.16], [-4.26, 10.57, 43.23], [-2.1, 9.04, 43.23], [2.27, 3.64, 43.22], [-3.17, 7.49, 41.27], [-5.37, 9.04, 41.27], [-3.18, 9.8, 41.26], [-4.26, 10.57, 39.3], [-2.1, 9.04, 39.3], [2.27, 3.64, 39.3], [-3.17, 7.49, 37.34], [-5.37, 9.04, 37.34], [-3.18, 9.8, 37.34], [-4.25, 10.53, 35.42], [-2.05, 9.03, 35.4], [2.28, 3.64, 35.45], [-3.24, 7.52, 33.51], [-5.31, 9.15, 33.4], [-3.09, 9.72, 33.48], [-5.02, 9.85, 30.41], [-2.27, 10.13, 31.23], [2.05, 3.59, 31.79], [1.12, 4.46, 49.12], [-0.93, 5.9, 49.12], [1.18, 6.72, 48.96], [0.1, 7.49, 47.11], [2.26, 5.96, 47.11], [-2.09, 6.72, 47.19], [1.19, 4.4, 45.18], [-1.0, 5.95, 45.17], [1.18, 6.72, 45.16], [0.1, 7.49, 43.23], [2.26, 5.95, 43.23], [-2.09, 6.72, 43.22], [1.19, 4.4, 41.27], [-1.01, 5.95, 41.27], [1.18, 6.72, 41.26], [0.1, 7.49, 39.3], [2.26, 5.95, 39.3], [-2.09, 6.72, 39.3], [1.19, 4.4, 37.34], [-1.01, 5.95, 37.34], [1.18, 6.72, 37.34], [0.07, 7.51, 35.23], [2.23, 5.97, 35.39], [-2.12, 6.73, 35.33], [1.15, 4.4, 33.61], [-0.93, 5.79, 32.97], [1.12, 6.83, 33.32], [0.06, 7.98, 31.37], [1.9, 5.74, 31.4], [-0.44, 5.62, 30.59], [-5.42, 4.46, 49.12], [-7.47, 5.9, 49.12], [-5.36, 6.72, 48.96], [-6.44, 7.49, 47.11], [-4.28, 5.96, 47.11], [0.09, 0.55, 47.19], [-5.35, 4.4, 45.18], [-7.54, 5.95, 45.17], [-5.36, 6.72, 45.16], [-6.44, 7.49, 43.23], [-4.28, 5.95, 43.23], [0.09, 0.55, 43.22], [-5.35, 4.4, 41.27], [-7.55, 5.95, 41.27], [-5.36, 6.72, 41.26], [-6.44, 7.49, 39.3], [-4.28, 5.95, 39.3], [0.09, 0.55, 39.3], [-5.35, 4.4, 37.34], [-7.55, 5.95, 37.34], [-5.36, 6.72, 37.34], [-6.49, 7.47, 35.28], [-4.29, 5.97, 35.41], [0.05, 0.52, 35.28], [-5.35, 4.47, 33.52], [-7.79, 5.7, 33.25], [-5.47, 6.77, 33.34], [-6.93, 7.62, 31.72], [-4.63, 6.22, 31.3], [-3.97, 11.89, 30.83], [-1.06, 1.37, 49.12], [-3.11, 2.82, 49.12], [-1.0, 3.64, 48.96], [-2.08, 4.4, 47.11], [0.08, 2.87, 47.11], [-4.27, 3.64, 47.19], [-0.99, 1.32, 45.18], [-3.18, 2.87, 45.17], [-1.0, 3.64, 45.16], [-2.08, 4.4, 43.23], [0.08, 2.87, 43.23], [-4.27, 3.64, 43.22], [-0.99, 1.32, 41.27], [-3.19, 2.87, 41.27], [-1.0, 3.64, 41.26], [-2.08, 4.4, 39.3], [0.08, 2.87, 39.3], [-4.27, 3.64, 39.3], [-0.99, 1.32, 37.34], [-3.19, 2.87, 37.34], [-1.0, 3.64, 37.34], [-2.04, 4.44, 35.36], [0.08, 2.84, 35.41], [-4.25, 3.68, 35.4], [-1.14, 1.42, 33.46], [-3.13, 3.16, 33.28], [-0.95, 3.61, 33.49], [-2.62, 4.45, 30.16], [-0.1, 3.52, 31.23], [-4.34, 4.07, 31.54]], "largest_force_eV_per_A": 0.044}, "notes_on_the_results": {"warnings": ["The joined cell has rearranged, moving an atom of O in Na₂O by 2.2 Å, and another search could end elsewhere."]}, "run_times": ["structure search with the learned potential PET-MAD and D3 (186 atoms): 543 s on 16 vCPUs (Intel Xeon).", "r²SCAN+rVV10 potentials and edges of a bulk crystal in our DFT code, 2 runs (2 to 3 atoms): 8 to 9 s each on 16 vCPUs (AMD EPYC).", "HSE06 band edges of a bulk crystal in our DFT code, 2 runs (2 to 3 atoms): 6 to 15 s each on 16 vCPUs (AMD EPYC, Intel Xeon).", "r²SCAN+rVV10 relaxation of a slab in our DFT code, 3 runs (66 to 186 atoms): 58 to 950 s each on 16 vCPUs (Intel Xeon).", "r²SCAN+rVV10 single point of a slab in our DFT code, 3 runs (66 to 186 atoms): 51 to 428 s each on 16 vCPUs (Intel Xeon)."]}